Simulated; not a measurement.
{"formula": "CmVS3", "space_group": "Pnma", "property": "orbital make-up of the electronic states", "method": {"name": "r²SCAN, with Löwdin's projections of the states", "program": "our DFT code", "known_error": "In our tests on 61 crystals, our DFT code and VASP agreed within 0.05 eV on a centre and 1 point on a share nine times in ten, but another choice of orbitals often changes a share by 10 to 60% of itself, and typically moves a centre by 0.1 eV, or by 0.3 for an early metal's d and 0.7 for a metal's p."}, "notes": ["Our DFT code projects the states on free atoms' orbitals, made orthogonal by Löwdin's method, and our own script averages over energy, so counts and shares are approximate.", "A shell's centre is the mean energy of the middle 80% of its filled states, over all its element's atoms, and its marks are the means around their 10% and 90% points. Its count includes its share of the bonds, so a formally empty shell has one too.", "In reality the 5f states of Cm are much changed by spin–orbit coupling and by correlation, which are left out, so their figures are only a rough guide.", "The shares of the highest filled and the lowest empty state are means over any states that are degenerate with them. Those within 0.3 eV can differ, since a flatter band nearby can outweigh that state.", "The rest of the states lies in shells that aren't named, such as most elements' outer s, or in no orbital, as between the atoms. Most metals' empty p shells aren't projected on, so their neighbours' counts and shares take in part of that weight.", "The d shell of Cm is wide enough to take in part of the neighbours' states, so its weight in the filled states can be too high.", "The remaining notes are on the crystal's structure and ground state.", "Nearly all the compounds of Cm from which the hull is built are copies of like elements' compounds, so a missing competing phase is likelier than usual.", "r²SCAN can choose the wrong magnetic order, or give one to a crystal that really has none."], "caution": "The crystal's structure or ground state is in some doubt; see the notes after the results.", "values": {"filled_shells": {"Cm 6d": {"electrons_per_atom": 1.9, "centre_eV": null, "lower_mark_eV": null, "upper_mark_eV": -1.9}, "Cm 5f": {"electrons_per_atom": 7.1, "centre_eV": -3.28, "lower_mark_eV": -3.8, "upper_mark_eV": -2.6}, "V 3d": {"electrons_per_atom": 3.7, "centre_eV": -2.13, "lower_mark_eV": -5.7, "upper_mark_eV": -0.4}, "S 3p": {"electrons_per_atom": 4.6, "centre_eV": -3.33, "lower_mark_eV": -5.3, "upper_mark_eV": -1.4}}, "shares_within_0.3_eV_of_the_valence_band_top_percent": {"V 3d": 59, "S 3p": 33, "Cm 5f": 2, "Cm 6d": 1, "the rest": 3}, "shares_within_0.3_eV_of_the_conduction_band_bottom_percent": {"V 3d": 72, "S 3p": 18, "Cm 6d": 4, "Cm 5f": 3, "the rest": 3}, "shares_of_the_highest_filled_state_percent": {"V 3d": 53, "S 3p": 39, "Cm 5f": 3, "Cm 6d": 1, "the rest": 4}, "shares_of_the_lowest_empty_state_percent": {"Cm 6d": 49, "V 3d": 32, "S 3p": 7, "Cm 5f": 1, "the rest": 11}, "other_spins_edge_below_the_valence_band_top_eV": 0.17, "other_spins_edge_above_the_conduction_band_bottom_eV": 0.02, "top_and_bottom_have_opposite_spins": true}, "structure": {"cell": {"a": 7.7, "b": 3.759, "c": 13.029}, "sites": [["Cm", "4c", 0.0816, 0.25, 0.1688], ["V", "4c", 0.3582, 0.25, 0.9547], ["S", "4c", 0.1997, 0.25, 0.7907], ["S", "4c", 0.3357, 0.25, 0.5071], ["S", "4c", 0.4774, 0.25, 0.1154]], "relaxed_in": "r²SCAN", "starting_structure": "a guess, made by putting other elements into another crystal's structure, with its cell estimated from like compounds, by learned potentials and a fit to DFT's volumes"}, "ground_state": {"method": "r²SCAN", "program": "our DFT code", "energy_above_hull_meV_per_atom": 17, "magnetic_order": "ferrimagnetic"}, "notes_on_the_results": {"notes": ["Part of Cm 6d lies far down, among the s bands, which pull its lower mark down to −12.9 eV, and can pull its centre too, which comes out at −5.07 eV, so neither is given as a value.", "Energies are from the valence-band top, and states are counted down to −12 eV, or −17 for Cm 6d, V 3d and S 3p. A shell may have gaps between its marks, so its centre is a mean and needn't be a level. Weight in a distant band can pull a mark far out, and the centre too.", "The remaining notes are on the crystal's structure and ground state.", "Without a U, the gap in r²SCAN of a compound with moments on an open d shell can be several times too narrow."]}, "run_times": {"this_property": ["Our DFT code, r²SCAN single point with density of states (20 atoms, 96 k-points, 600-point k-mesh for the density of states, spin-polarised): 1.8 min on 16 vCPUs (Intel Xeon)."]}}